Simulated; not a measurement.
{"property": "binding of a point defect to a dislocation", "host": "Au", "host_structure": "fcc", "dislocation": "1/2⟨110⟩ edge dislocation", "burgers_vector": "1/2⟨110⟩, 2.89 Å long", "line": "⟨112⟩", "glide_plane": "{111}", "defect": "interstitial S", "series": ["Interstitials at the 1/2⟨110⟩ edge dislocation in Au, by defect", "Interstitial S at the dislocations of Au, by dislocation", "Interstitial S at the 1/2⟨110⟩ edge dislocation in fcc elements, by host"], "definition": "The defect's energy in the perfect crystal less that at its best place found at the core, each over the same cell without it, so that a positive value means attraction. The defect is defined by the atoms added and removed, and may take any shape.", "cell": "A periodic cell of 744 atoms, 10.0 Å long along the line, has two straight dislocations of opposite sign. Each lies 26 Å from the nearest other, and the cell was strained to cancel its mean normal stresses across the line, which leaves shear stresses of up to 0.5 GPa. Like dislocations repeat every 45 Å on a glide plane, which makes a split or spread core narrower than a lone one. One dislocation takes the defect.", "method": "Plane-wave PAW DFT in our DFT code, at 0 K, with no vibrations or spin–orbit coupling. Every run has a cutoff of 330 eV (the middle of its fade, and below the program's default for many elements), with our DFT code's larger frozen core for Au, and Gaussian smearing of 0.25 eV. PBEsol relaxed the structures, at its own lattice. The values in r²SCAN and RPBE are single points on those, scaled to each one's own volume. Each supercell's energy follows our DFT code's search for lower electronic states, magnetic ones included. The reference is a perfect supercell of 288 atoms with the same length along the line. Forces are under 0.02 eV/Å, with the atoms over 12 Å across the line from the defect held, on a 1×1×2 k-mesh that is shifted by a quarter step. Half-shifted meshes of 2×2×6 and 3×3×6 in the two cells, run from the same moments with no new search, change PBEsol's binding by +0.02 eV, which is added to each method's value. They also decide between places within 0.08 eV.", "search": "At the core the learned potential PET-MAD made 72 relaxations, from unlike hollows and other places and from random leaps. DFT relaxed 3 structures: the lowest of those. The perfect crystal was searched likewise, with 2 in DFT.", "known_errors": "This kind of calculation narrowly missed its check against measurements. r²SCAN gave 9 of 13 bindings within a factor of 1.5 (median error 18%), while H in Al, N in Fe, O in Ta and Ag in Al were 36 to 70% too weak. Differences between like cases had 13 of 16 signs right, but a median error of 53%, where 50% was allowed. That covers only the hosts Al, Fe, Ni, Cu, Ag, Ta and W. In a test with embedded-atom potentials, this cell bound a vacancy 16% more strongly in Al and 26% more strongly in Cu than a cell over twice as wide. In 5 DFT repeats, a line at least half as long again changed the binding by 0.015 eV (3%) on average. In 11 random cases, a search twice as wide and from another seed changed none by over 0.03 eV (3%). On nine bindings in Al, Cu, Mo and W, eight of them in smaller cells, r²SCAN in VASP differed by 0.012 eV (2%) on average, and by at most 0.035 eV (9%). On 27 in Al, Nb and Ta it differed by 0.029 eV (4%) on average, and most for Fe, whose moments differed too: by 0.12 eV (14%) in Ta, and by 0.23 eV in Nb, where our DFT code found no binding. In 58 tests of r²SCAN, PBEsol and RPBE on small cells, these settings gave forces within 0.5% of those at 600 eV with the default cores.", "binding_energy_eV": {"PBEsol": 1.68, "r²SCAN": 1.57, "RPBE": 1.33}, "agreement": "All find attraction. They span 0.35 eV, or 23% of their mean size.", "by_place": {"about": "PBEsol's binding at each unlike place that it relaxed, on the relaxations' mesh, plus the finer meshes' change of the best place's binding. So the other rows can be 0.1 eV off.", "columns": ["x from the core's middle (Å)", "y", "the clean site's volume (% over the crystal's)", "nearest atoms", "binding (eV)"], "rows": [[0.0, 1.5, 2.9, "5 Au at 2.39–2.55 Å", 1.68], [-6.2, 1.6, 2.3, "5 Au at 2.37–2.62 Å", 1.45]]}, "structures_in_PBEsol": {"about": "Of the main states. Atoms are given in Å from the guest, with z along the line, and at the core y normal to {111}. The crystal's nearest neighbours are 2.89 Å apart. An interstitial's clean site is the six nearest atoms of the clean cell. A Löwdin charge depends on its basis, and suits only a comparison of the two places.", "clean_core": {"atoms_unlike_the_crystal's_by_common_neighbour_analysis_in_5.00_ang_of_line": {"hcp": 10, "other": 9}}, "at_the_core": {"ang_from_the_core's_middle": 1.5, "side": "away from the extra half-plane (stretched)", "clean_site's_Voronoi_volume_percent_over_the_crystal's": 2.9, "nearest_atoms": "5 Au at 2.39–2.55 Å", "host_atoms_that_moved_over_0.3_bonds": 0, "Lowdin_charge_e": -0.51, "moment_added_to_the_cell_muB": 0.0, "atoms": ["S 0.00 0.00 0.00", "Au -0.02 0.06 2.39", "Au -0.02 2.41 -0.06", "Au 2.16 -0.07 -1.09", "Au -2.17 -0.06 -1.08", "Au -0.01 -2.53 0.37", "Au 0.01 0.01 -3.29", "Au -1.37 -2.46 -2.15", "Au 1.35 -2.47 -2.15", "Au 2.73 -2.41 0.44", "Au 3.25 0.03 1.71", "Au -2.75 -2.40 0.44", "Au -3.26 0.05 1.72", "Au 1.64 2.28 2.47", "Au -1.65 2.29 2.48", "Au 1.58 2.24 -2.60", "Au -1.58 2.23 -2.61", "Au 3.12 2.31 -0.05", "Au -3.13 2.32 -0.05", "Au 1.37 -2.36 2.89", "Au -1.40 -2.35 2.89"]}, "in_the_perfect_crystal": {"nearest_atoms": "4 Au at 2.28 Å", "host_atoms_that_moved_over_0.3_bonds": 0, "Lowdin_charge_e": -0.44, "moment_added_to_the_cell_muB": 0.0, "atoms": ["S 0.00 0.00 0.00", "Au -0.02 0.79 -2.14", "Au 1.86 0.78 1.06", "Au -1.86 0.78 1.06", "Au 0.01 -2.28 0.02", "Au 0.00 0.62 3.30", "Au 1.45 -1.77 -2.50", "Au -1.45 -1.77 -2.51", "Au 2.91 0.61 -1.66", "Au -2.92 0.60 -1.65", "Au 2.91 -1.78 0.02", "Au -2.91 -1.78 0.03", "Au 1.47 -1.77 2.53", "Au -1.46 -1.77 2.53", "Au 0.00 3.00 1.66", "Au 1.46 2.99 -0.85", "Au -1.47 2.99 -0.84"]}}, "run_times": ["PBEsol relaxation of the host alone in the dipole's cell, with a search for lower electronic states, in our DFT code (744 atoms): 308 s on one H100.", "a search of a defect's sites and shapes, with the learned potential PET-MAD, 2 runs (288 to 744 atoms): 441 to 998 s each on 16 vCPUs (AMD EPYC 9755).", "PBEsol relaxation of the defect in the dipole's cell, with a search for lower electronic states, in our DFT code, 3 runs (745 atoms): 244 to 299 s each on one H100.", "PBEsol single point of the host alone in the dipole's cell, on a finer mesh, in our DFT code (744 atoms): 249 s on one H100.", "PBEsol single point of the defect in the dipole's cell, on a finer mesh, in our DFT code (745 atoms): 248 s on one H100.", "r²SCAN single point of the defect in the dipole's cell, with a search for lower electronic states, in our DFT code (745 atoms): 334 s on one H100.", "r²SCAN single point of the host alone in the dipole's cell, with a search for lower electronic states, in our DFT code (744 atoms): 338 s on one H100.", "RPBE single point of the defect in the dipole's cell, with a search for lower electronic states, in our DFT code (745 atoms): 206 s on one H100.", "RPBE single point of the host alone in the dipole's cell, with a search for lower electronic states, in our DFT code (744 atoms): 200 s on one H100.", "PBEsol relaxation of the host alone in the perfect supercell, with a search for lower electronic states, in our DFT code (288 atoms): 30 s on one H100.", "PBEsol relaxation of the defect in the perfect supercell, with a search for lower electronic states, in our DFT code, 2 runs (289 atoms): 37 to 45 s each on one H100.", "PBEsol single point of the host alone in the perfect supercell, on a finer mesh, in our DFT code (288 atoms): 30 s on one H100.", "PBEsol single point of the defect in the perfect supercell, on a finer mesh, in our DFT code (289 atoms): 31 s on one H100.", "r²SCAN single point of the defect in the perfect supercell, with a search for lower electronic states, in our DFT code (289 atoms): 44 s on one H100.", "r²SCAN single point of the host alone in the perfect supercell, with a search for lower electronic states, in our DFT code (288 atoms): 42 s on one H100.", "RPBE single point of the defect in the perfect supercell, with a search for lower electronic states, in our DFT code (289 atoms): 37 s on one H100.", "RPBE single point of the host alone in the perfect supercell, with a search for lower electronic states, in our DFT code (288 atoms): 31 s on one H100."]}